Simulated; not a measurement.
{"series": "Adsorption of the dimethylaminosilanes on bare anatase TiO₂(101), beyond DFT", "what_changes": "the number of amino groups", "about": "These values are gathered from the members' own records, and the series may have further members that aren't given here. A pair of members is compared in the methods that have both. The methods disagree on it if two put it in opposite orders, each by more than any stated margin, and it's otherwise too close to tell if one is within that margin. Signs are counted likewise. A percentage is null where the mean size is within the margin. Agreement between methods doesn't show that they're right.", "quantities": [{"quantity": "adsorption energy, in eV", "methods_and_checks": ["Plane-wave PAW DFT, with one adsorbate in a periodic slab's cell. A learned potential proposed the poses, r²SCAN+rVV10 relaxed the best, and the other functionals took its lowest structure, which they relaxed again on metals and left as it was elsewhere, so another form may be lower in them. Each value is for the lowest structure found in which the adsorbate stays whole, counted from the clean slab and the free adsorbate, and is negative for binding. A member that reacted in every start, or in effect in its lowest structure, is missing. Reactions weren't searched for and no barrier was calculated, so a member with no remark on a lower product may be only metastable too. Members can also differ in their cell, as each one's coverage shows, and unlike surfaces in their slab's thickness and in how fully they're ended. The methods beyond DFT are single points on r²SCAN+rVV10's structures. The RPA takes the whole slab and PBEsol's orbitals, and rSE adds renormalised single excitations. A CCSD(T)-corrected value is RPA+rSE's on the slab, or failing that r²SCAN+rVV10's, plus CCSD(T)'s difference from it on a capped cluster."], "members": [{"member": "SiH4", "note": "0.9 per nm²; H partly bonded to the surface's Ti at 2.25 Å; in r²SCAN+rVV10 its class is unchecked against measurements; in RPA+rSE its class is unchecked against measurements", "RPA+rSE": -0.38, "RPA": -0.26, "r²SCAN+rVV10": -0.34, "rev-vdW-DF2": -0.28, "RPBE-D3": -0.3, "HSE06-D3": -0.43, "ωB97M-V": -0.35}, {"member": "SiH3(NMe2)", "note": "0.9 per nm²; N bonded to the surface's Ti at 2.36 Å; in r²SCAN+rVV10 its class is unchecked against measurements; in RPA+rSE its class is unchecked against measurements", "RPA+rSE": -1.4, "RPA": -1.04, "r²SCAN+rVV10": -1.17, "rev-vdW-DF2": -1.0, "RPBE-D3": -1.06, "HSE06-D3": -1.26, "ωB97M-V": -1.23}], "agreement": {"margin": 0.05, "all methods": {"on_each_member's_sign": {"agree": 2, "disagree": 0}, "on_each_pair's_order": {"agree": 1, "disagree": 0}}, "RPA against RPA+rSE": {"on_each_member's_sign": {"agree": 2, "disagree": 0}, "on_each_pair's_order": {"agree": 1, "disagree": 0}, "mean_difference": 0.24, "mean_absolute_difference_as_percent_of_the_mean_size": 27.0, "mean_absolute_difference_in_changes_between_members_as_percent_of_their_mean_size": 23.5}, "r²SCAN+rVV10 against RPA+rSE": {"on_each_member's_sign": {"agree": 2, "disagree": 0}, "on_each_pair's_order": {"agree": 1, "disagree": 0}, "mean_difference": 0.135, "mean_absolute_difference_as_percent_of_the_mean_size": 15.2, "mean_absolute_difference_in_changes_between_members_as_percent_of_their_mean_size": 18.6}, "rev-vdW-DF2 against RPA+rSE": {"on_each_member's_sign": {"agree": 2, "disagree": 0}, "on_each_pair's_order": {"agree": 1, "disagree": 0}, "mean_difference": 0.25, "mean_absolute_difference_as_percent_of_the_mean_size": 28.1, "mean_absolute_difference_in_changes_between_members_as_percent_of_their_mean_size": 29.4}, "RPBE-D3 against RPA+rSE": {"on_each_member's_sign": {"agree": 2, "disagree": 0}, "on_each_pair's_order": {"agree": 1, "disagree": 0}, "mean_difference": 0.21, "mean_absolute_difference_as_percent_of_the_mean_size": 23.6, "mean_absolute_difference_in_changes_between_members_as_percent_of_their_mean_size": 25.5}, "HSE06-D3 against RPA+rSE": {"on_each_member's_sign": {"agree": 2, "disagree": 0}, "on_each_pair's_order": {"agree": 1, "disagree": 0}, "mean_difference": 0.045, "mean_absolute_difference_as_percent_of_the_mean_size": 10.7, "mean_absolute_difference_in_changes_between_members_as_percent_of_their_mean_size": 18.6}, "ωB97M-V against RPA+rSE": {"on_each_member's_sign": {"agree": 2, "disagree": 0}, "on_each_pair's_order": {"agree": 1, "disagree": 0}, "mean_difference": 0.1, "mean_absolute_difference_as_percent_of_the_mean_size": 11.2, "mean_absolute_difference_in_changes_between_members_as_percent_of_their_mean_size": 13.7}}}]}